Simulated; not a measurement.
{"formula": "AlTa3(PO4)6", "space_group": "R3", "property": "Raman spectrum", "method": {"name": "harmonic modes at Γ, from force constants, Born charges and Raman tensors by perturbation theory in r²SCAN, with Placzek's formula for a powder's areas at 532 nm and 300 K, off resonance", "program": "The DFT code, with our own scripts for the modes, their symmetries and their areas", "known_error": "In our tests on 40 insulators, half of 110 measured Raman lines were met within 1.4%, and nine in ten within 7%; the line of largest area was the one that is measured strongest in 8 of 10 crystals (whose spectra we took from memory), and no efficiency was set against a measured one."}, "notes": ["Strongest means of largest area. Widths aren't calculated, and a narrow line may stand taller.", "Only a few kinds of bond are examined in naming a mode's motion, so it may also stretch others.", "Polar modes are given at their transverse frequencies, with only the Raman area that is scattered within about 15 cm⁻¹ of those. Their longitudinal and oblique waves scatter at other frequencies, and are left out of the lines, the total and the shares.", "Stability away from Γ wasn't calculated.", "The values leave out spin–orbit coupling.", "The remaining notes are on the crystal's structure and ground state.", "In a wide-gap oxide of Ti, V, Nb, Ta, Mo or W, the gap in r²SCAN is typically 0 to 15% below the measured edge of absorption, by our tests."], "caution": "Some of these results are doubtful; see the notes after them.", "structure": {"cell": {"a": 8.584, "c": 22.076}, "sites": [["Al", "3a", 0, 0, 0.0004], ["Ta", "3a", 0, 0, 0.2169], ["Ta", "3a", 0, 0, 0.4994], ["Ta", "3a", 0, 0, 0.7151], ["P", "9b", 0.0045, 0.7272, 0.1042], ["P", "9b", 0.0144, 0.296, 0.6083], ["O", "9b", 0.0183, 0.1975, 0.265], ["O", "9b", 0.0324, 0.2005, 0.5517], ["O", "9b", 0.0357, 0.8303, 0.7633], ["O", "9b", 0.0415, 0.844, 0.0501], ["O", "9b", 0.1641, 0.6927, 0.8294], ["O", "9b", 0.1668, 0.4674, 0.329], ["O", "9b", 0.1645, 0.6966, 0.1156], ["O", "9b", 0.1799, 0.4722, 0.6177]], "relaxed_in": "r²SCAN", "starting_structure": "a guess, made by putting other elements into another crystal's structure, and relaxing or resizing it with learned potentials"}, "values": {"lines_allowed_by_symmetry": 66, "strongest_line_cm-1": 1331, "strongest_line_percent_of_area": 17, "strongest_line_efficiency_1e-9_per_cm_per_sr": 66, "total_efficiency_1e-9_per_cm_per_sr": 390, "lines": [{"frequency_cm-1": 48, "symmetry": "E", "area_percent_of_strongest": null, "kinetic_energy_and_motion": "O 86%; turns PO₄ groups"}, {"frequency_cm-1": 56, "symmetry": "A", "area_percent_of_strongest": 12, "kinetic_energy_and_motion": "O 97%; turns PO₄ groups"}, {"frequency_cm-1": 114, "symmetry": "A", "area_percent_of_strongest": 14, "kinetic_energy_and_motion": "Ta 66%, O 28%"}, {"frequency_cm-1": 118, "symmetry": "E", "area_percent_of_strongest": 2, "kinetic_energy_and_motion": "O 79%; turns PO₄ groups"}, {"frequency_cm-1": 130, "symmetry": "E", "area_percent_of_strongest": 3, "kinetic_energy_and_motion": "Ta 49%, O 41%"}, {"frequency_cm-1": 137, "symmetry": "E", "area_percent_of_strongest": 5, "kinetic_energy_and_motion": "O 62%, Ta 27%"}, {"frequency_cm-1": 139, "symmetry": "A", "area_percent_of_strongest": 9, "kinetic_energy_and_motion": "Ta 45%, O 41%"}, {"frequency_cm-1": 152, "symmetry": "E", "area_percent_of_strongest": 10, "kinetic_energy_and_motion": "O 44%, Ta 35%, P 20%"}, {"frequency_cm-1": 155, "symmetry": "A", "area_percent_of_strongest": 5, "kinetic_energy_and_motion": "O 67%, P 21%; shifts PO₄ groups"}, {"frequency_cm-1": 166, "symmetry": "A", "area_percent_of_strongest": 8, "kinetic_energy_and_motion": "O 73%, Ta 17%"}, {"frequency_cm-1": 183, "symmetry": "E", "area_percent_of_strongest": 3, "kinetic_energy_and_motion": "O 55%, Ta 21%, P 18%"}, {"frequency_cm-1": 185, "symmetry": "A", "area_percent_of_strongest": 1, "kinetic_energy_and_motion": "O 81%"}, {"frequency_cm-1": 192, "symmetry": "A", "area_percent_of_strongest": 2, "kinetic_energy_and_motion": "O 85%; turns PO₄ groups"}, {"frequency_cm-1": 214, "symmetry": "E", "area_percent_of_strongest": 4, "kinetic_energy_and_motion": "O 78%"}, {"frequency_cm-1": 216, "symmetry": "A", "area_percent_of_strongest": 1, "kinetic_energy_and_motion": "O 77%; shifts PO₄ groups"}, {"frequency_cm-1": 235, "symmetry": "E", "area_percent_of_strongest": 5, "kinetic_energy_and_motion": "O 85%; turns PO₄ groups"}, {"frequency_cm-1": 246, "symmetry": "A", "area_percent_of_strongest": "<1", "kinetic_energy_and_motion": "O 60%, Ta 34%"}, {"frequency_cm-1": 256, "symmetry": "E", "area_percent_of_strongest": 13, "kinetic_energy_and_motion": "O 69%, Ta 25%"}, {"frequency_cm-1": 264, "symmetry": "A", "area_percent_of_strongest": 3, "kinetic_energy_and_motion": "O 78%"}, {"frequency_cm-1": 270, "symmetry": "E", "area_percent_of_strongest": 8, "kinetic_energy_and_motion": "O 83%; turns PO₄ groups"}, {"frequency_cm-1": 292, "symmetry": "A", "area_percent_of_strongest": 4, "kinetic_energy_and_motion": "O 78%"}, {"frequency_cm-1": 294, "symmetry": "E", "area_percent_of_strongest": 21, "kinetic_energy_and_motion": "O 84%"}, {"frequency_cm-1": 309, "symmetry": "A", "area_percent_of_strongest": 4, "kinetic_energy_and_motion": "O 80%; shifts PO₄ groups"}, {"frequency_cm-1": 309, "symmetry": "E", "area_percent_of_strongest": 11, "kinetic_energy_and_motion": "O 85%"}, {"frequency_cm-1": 323, "symmetry": "E", "area_percent_of_strongest": 9, "kinetic_energy_and_motion": "O 87%"}, {"frequency_cm-1": 328, "symmetry": "A", "area_percent_of_strongest": 6, "kinetic_energy_and_motion": "O 89%; turns PO₄ groups"}, {"frequency_cm-1": 349, "symmetry": "E", "area_percent_of_strongest": 11, "kinetic_energy_and_motion": "O 71%"}, {"frequency_cm-1": 366, "symmetry": "A", "area_percent_of_strongest": 1, "kinetic_energy_and_motion": "O 65%, Al 31%"}, {"frequency_cm-1": 380, "symmetry": "E", "area_percent_of_strongest": 4, "kinetic_energy_and_motion": "O 97%; bends PO₄ groups"}, {"frequency_cm-1": 388, "symmetry": "E", "area_percent_of_strongest": 6, "kinetic_energy_and_motion": "O 69%, Al 26%"}, {"frequency_cm-1": 389, "symmetry": "A", "area_percent_of_strongest": 8, "kinetic_energy_and_motion": "O 82%"}, {"frequency_cm-1": 415, "symmetry": "E", "area_percent_of_strongest": 5, "kinetic_energy_and_motion": "O 97%; bends PO₄ groups"}, {"frequency_cm-1": 422, "symmetry": "A", "area_percent_of_strongest": 28, "kinetic_energy_and_motion": "O 94%; bends PO₄ groups"}, {"frequency_cm-1": 429, "symmetry": "E", "area_percent_of_strongest": 11, "kinetic_energy_and_motion": "O 84%; bends PO₄ groups"}, {"frequency_cm-1": 449, "symmetry": "E", "area_percent_of_strongest": 3, "kinetic_energy_and_motion": "O 90%; bends PO₄ groups"}, {"frequency_cm-1": 449, "symmetry": "A", "area_percent_of_strongest": 4, "kinetic_energy_and_motion": "O 95%; bends PO₄ groups"}, {"frequency_cm-1": 455, "symmetry": "A", "area_percent_of_strongest": 5, "kinetic_energy_and_motion": "O 94%; bends PO₄ groups"}, {"frequency_cm-1": 458, "symmetry": "A", "area_percent_of_strongest": 2, "kinetic_energy_and_motion": "O 74%, Al 20%; bends PO₄ groups"}, {"frequency_cm-1": 543, "symmetry": "E", "area_percent_of_strongest": 4, "kinetic_energy_and_motion": "O 57%, P 41%; bends PO₄ groups"}, {"frequency_cm-1": 563, "symmetry": "A", "area_percent_of_strongest": 1, "kinetic_energy_and_motion": "O 46%, P 43%; bends PO₄ groups"}, {"frequency_cm-1": 568, "symmetry": "E", "area_percent_of_strongest": 3, "kinetic_energy_and_motion": "P 53%, O 45%; bends PO₄ groups"}, {"frequency_cm-1": 569, "symmetry": "A", "area_percent_of_strongest": 3, "kinetic_energy_and_motion": "O 55%, P 43%; bends PO₄ groups"}, {"frequency_cm-1": 583, "symmetry": "E", "area_percent_of_strongest": 1, "kinetic_energy_and_motion": "O 50%, P 41%; bends PO₄ groups"}, {"frequency_cm-1": 595, "symmetry": "A", "area_percent_of_strongest": 2, "kinetic_energy_and_motion": "P 50%, O 50%; bends PO₄ groups"}, {"frequency_cm-1": 596, "symmetry": "E", "area_percent_of_strongest": 3, "kinetic_energy_and_motion": "O 54%, P 36%; bends PO₄ groups"}, {"frequency_cm-1": 601, "symmetry": "A", "area_percent_of_strongest": 13, "kinetic_energy_and_motion": "O 56%, P 34%; bends PO₄ groups"}, {"frequency_cm-1": 637, "symmetry": "A", "area_percent_of_strongest": 2, "kinetic_energy_and_motion": "O 55%, P 45%; bends PO₄ groups"}, {"frequency_cm-1": 639, "symmetry": "E", "area_percent_of_strongest": "<1", "kinetic_energy_and_motion": "O 57%, P 40%; bends PO₄ groups"}, {"frequency_cm-1": 662, "symmetry": "E", "area_percent_of_strongest": "<1", "kinetic_energy_and_motion": "O 62%, P 32%; bends PO₄ groups"}, {"frequency_cm-1": 668, "symmetry": "A", "area_percent_of_strongest": "<1", "kinetic_energy_and_motion": "O 63%, P 30%; bends PO₄ groups"}, {"frequency_cm-1": 938, "symmetry": "E", "area_percent_of_strongest": 22, "kinetic_energy_and_motion": "O 67%, P 33%; stretches P–O antisymmetrically"}, {"frequency_cm-1": 951, "symmetry": "E", "area_percent_of_strongest": 36, "kinetic_energy_and_motion": "O 69%, P 31%; stretches P–O antisymmetrically"}, {"frequency_cm-1": 952, "symmetry": "A", "area_percent_of_strongest": 7, "kinetic_energy_and_motion": "O 66%, P 34%; stretches P–O antisymmetrically"}, {"frequency_cm-1": 958, "symmetry": "A", "area_percent_of_strongest": 4, "kinetic_energy_and_motion": "O 66%, P 34%; stretches P–O antisymmetrically"}, {"frequency_cm-1": 967, "symmetry": "E", "area_percent_of_strongest": 40, "kinetic_energy_and_motion": "O 69%, P 31%; stretches P–O antisymmetrically"}, {"frequency_cm-1": 981, "symmetry": "E", "area_percent_of_strongest": 68, "kinetic_energy_and_motion": "O 71%, P 29%; stretches P–O antisymmetrically"}, {"frequency_cm-1": 1074, "symmetry": "E", "area_percent_of_strongest": 1, "kinetic_energy_and_motion": "O 93%; stretches P–O"}, {"frequency_cm-1": 1080, "symmetry": "A", "area_percent_of_strongest": "<1", "kinetic_energy_and_motion": "O 94%; stretches P–O"}, {"frequency_cm-1": 1089, "symmetry": "E", "area_percent_of_strongest": "<1", "kinetic_energy_and_motion": "O 95%; stretches P–O"}, {"frequency_cm-1": 1137, "symmetry": "A", "area_percent_of_strongest": 14, "kinetic_energy_and_motion": "O 100%; stretches P–O symmetrically"}, {"frequency_cm-1": 1187, "symmetry": "E", "area_percent_of_strongest": 8, "kinetic_energy_and_motion": "O 66%, P 34%; stretches P–O antisymmetrically"}, {"frequency_cm-1": 1217, "symmetry": "A", "area_percent_of_strongest": 1, "kinetic_energy_and_motion": "O 72%, P 28%; stretches P–O antisymmetrically"}, {"frequency_cm-1": 1221, "symmetry": "E", "area_percent_of_strongest": 4, "kinetic_energy_and_motion": "O 64%, P 35%; stretches P–O antisymmetrically"}, {"frequency_cm-1": 1221, "symmetry": "A", "area_percent_of_strongest": 1, "kinetic_energy_and_motion": "O 70%, P 30%; stretches P–O antisymmetrically"}, {"frequency_cm-1": 1229, "symmetry": "A", "area_percent_of_strongest": "<1", "kinetic_energy_and_motion": "O 70%, P 30%; stretches P–O antisymmetrically"}, {"frequency_cm-1": 1331, "symmetry": "A", "area_percent_of_strongest": 100, "kinetic_energy_and_motion": "O 64%, P 36%; stretches P–O antisymmetrically"}], "optical_modes_by_where_symmetry_allows_them": {"Raman and infrared": "33A + 33E"}, "mean_electronic_permittivity": 2.99}, "ground_state": {"method": "r²SCAN", "program": "dft", "energy_above_hull_meV_per_atom": 0, "magnetic_order": "none"}, "notes_on_the_results": {"notes": ["Its lines under 50 cm⁻¹ aren't counted among the strongest, in the shares or in the efficiencies. They lie close to the laser's own line, and their areas go nearly as the inverse square of an unsure frequency. As calculated, and in percent of the strongest line above 50 cm⁻¹, the area is 3 at 48 cm⁻¹.", "The line at 981 cm⁻¹ is 68% as strong as the strongest, so the calculation's error could make them change places.", "In the vibration at 1331 cm⁻¹, with the largest move of an atom taken as 0.1 Å, the first-order changes of length include −0.05 to +0.16 Å for P–O (1.48 to 1.55 Å long, and changing most at 1.48), −0.09 to −0.07 Å for Al–O (1.87 to 1.90 Å long, and changing most at 1.87) and +0.02 Å for Ta–O (1.94 to 1.98 Å long).", "For the three strongest lines above 50 cm⁻¹, the sites with at least 15% of the kinetic energy are: O8 (34%), O4 (21%) and P2 (21%) in the A line at 1331 cm⁻¹; O5 (34%) and P1 (23%) in the E line at 981 cm⁻¹; O2 (26%), P2 (23%) and O6 (22%) in the E line at 967 cm⁻¹. An element's sites are numbered in the structure's order."]}, "run_times": {"this_property": ["r²SCAN DFPT Γ-point phonons, permittivity and Born charges with their ground state (34 atoms, 25 k-points, further k-points of its own for the field's response): 94 s on 16 vCPUs (Intel Xeon).", "r²SCAN DFPT Raman tensors and χ⁽²⁾ with their ground state (34 atoms, 2×2×2 k-mesh, further k-points of its own for the field's response): 2.4 min on 16 vCPUs (Intel Xeon).", "Together these used 63 vCPU-minutes."]}}